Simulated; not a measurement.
{"material": "Pnma Na₂S₅(110) on F-43m InP(110)", "family": "junctions of semiconductors and insulators", "design": {"substrate": "InP", "film": "Na2S5", "fit": 1}, "method": "One abrupt interface between two stoichiometric slabs in vacuum, at 0 K, with the film strained to the substrate. Indices are on the axes of each space group's standard setting. Each crystal was relaxed beforehand in r²SCAN+rVV10 in VASP. The learned potential PET-MAD ranked its faces and endings, and with D3 chose the arrangement, and but for magnetic metals and some other magnets set the film's thinning and inner displacements and each slab's far face, which DFT holds as they are. r²SCAN+rVV10 in our DFT code (PAW, 480 eV, dipole correction) relaxed up to 6 Å on each side of the interface, and the same atoms of each slab alone, for up to three pairs of endings. The values are those of the pair with the highest work of separation less the cost of its two cuts, which is the potential's less what the bare slabs gain in DFT. Band edges are those of the unstrained bulk crystals in HSE06, plus any spin–orbit shift from r²SCAN in VASP, lined up by the atoms' potentials in each slab's middle, and followed to the interface along any field there.", "check_against_measurements": {"summary": "The valence offsets were compared with published measurements on 103 pairs, whatever face was measured, and the conduction offsets on 40, many of them derived from measured gaps. They were 0.91 and 0.93 eV off (root mean square). Half of the valence offsets were within 0.38 eV, but 19 missed by over 1 eV, and the worst by 3.9 eV. Sorted afterwards, those with a face that is said to be made neutral by a partly filled plane, or with a warning of a field, did no better than predicting no change, and those with a gap of over 6 eV were about 1.2 eV off. The work and the dipole are unchecked. About a fifth of the library was added after this comparison: most of its magnets, ordered alloys and semimetals, every crystal of over 24 atoms, and those with Pr, Nd or a noble gas.", "properties": {"valence offset": {"bar": "missed, with a mean error in a change of 0.92 eV, against a bar of 0.35 and 1.76 for predicting no change", "least_change_taken_as_resolved": "0.95 eV"}, "conduction offset": {"bar": "missed, with a mean error in a change of 0.70 eV, against a bar of 0.35 and 1.42 for predicting no change", "least_change_taken_as_resolved": "0.95 eV"}}}, "known_limit": "Our DFT code often warns that a k-mesh, which is shifted off Γ, lacks the crystal's symmetry. For 107 bulk crystals with that warning, the HSE06 gaps were within 0.1 eV of VASP's. Its effect on the slabs is untested.", "warnings": ["Only those faces of Na₂S₅ that have small cells were tried, so it may have one of lower energy.", "Nothing tests how far the two crystals would react in time, or whether this interface could be grown. Other faces, endings or oxygen contents can give very different values."], "caution": "Some of these results are doubtful; see the notes after them.", "substrate": {"formula": "InP", "space_group": "F-43m", "lattice_lengths_A": [5.886, 5.886, 5.886], "face": "(110)", "cells_in_the_ending": 1, "outer_planes_before_relaxing": "InP, InP at 2.1 Å", "on_the_relaxed_bare_face": "each element's outermost atom lies at a depth of 0.0 Å for P and 0.7 Å for In", "hse06_gap_eV": 1.38, "r2scan_rvv10_gap_without_spin_orbit_coupling_eV": 1.06, "spin_orbit_coupling_included": true, "bare_ionisation_energy_eV": 5.61, "bare_electron_affinity_eV": 4.23}, "film": {"formula": "Na2S5", "space_group": "Pnma", "lattice_lengths_A": [7.573, 14.385, 5.74], "face": "(110)", "cells_in_the_ending": 1, "outer_planes_before_relaxing": "NaS, S at 0.9 Å, S₃ at 1.5 Å, Na₂ at 2.2 Å (the cut goes through a plane of NaS₂, and leaves it partly filled, with NaS)", "on_the_relaxed_bare_face": "each element's outermost atom lies at a depth of 0.0 Å for S and 0.3 Å for Na", "note": "The lattice lengths are the unstrained crystal's, and the bare levels the strained film's.", "hse06_gap_eV": 2.78, "r2scan_rvv10_gap_without_spin_orbit_coupling_eV": 1.96, "spin_orbit_coupling_included": false, "bare_ionisation_energy_eV": 5.17, "bare_electron_affinity_eV": 2.39}, "fit": "1 cell of Na₂S₅(110) on 4 of InP(110), with [001] along [001], in 98.0 Å² and 172 atoms; the film is strained by +2.5% and +2.4% in the plane and −1.7% along its normal", "values": {"valence_offset_eV": -0.49, "conduction_offset_eV": 0.91, "work_of_separation_J_per_m2": 0.61, "shortest_distance_across_A": 2.14, "interface_dipole_eV": -0.94, "alignment": "straddling (type I), with the lower conduction edge in InP and the higher valence edge in InP"}, "standard_errors": {}, "definitions": {"valence_offset_eV": "The film's valence edge less the substrate's.", "conduction_offset_eV": "The film's conduction edge less the substrate's.", "work_of_separation_J_per_m2": "The energy to part the interface into two relaxed slabs, with the film still strained.", "shortest_distance_across_A": "The shortest distance between an atom of the substrate and one of the film.", "interface_dipole_eV": "How far joining raises the film's levels against the substrate's, from where a common vacuum level puts them."}, "search": ["the learned potential PET-MAD, with D3's dispersion, relaxed 32 placings, and has a work of separation of 0.59 J/m² for this one", "InP ends, before relaxing and in one cell of its face, in InP, InP at 2.1 Å", "Na₂S₅ ends, before relaxing and in one cell of its face, in NaS, S at 0.9 Å, S₃ at 1.5 Å, Na₂ at 2.2 Å (the cut goes through a plane of NaS₂, and leaves it partly filled, with NaS)"], "other_endings": [], "bonding": "shortest distance across 2.14 Å (S–P, the film's atom first); contacts within 1.17 times their covalent radii and 0.7 Å of both atoms' shortest: S–P 1.0 per nm² at 2.14 Å, S–In 3.1 per nm² at 2.55–2.69 Å, Na–P 2.0 per nm² at 2.97–3.19 Å", "structure": {"cell_A": [[0.0, 5.886, 0.0], [-16.648, 0.0, 0.0], [0.0, 0.0, 56.0]], "symbols": "In P In P In P In P In P In P In P In P In P In P In P In P In P In P In P In P In P In P In P In P In P In P In P In P In P In P In P In P In P In P In P In P In P In P In P In P In P In P In P In P In P In P In P In P S Na S S S S Na Na S S S S S Na Na S S S S S Na Na S S S S S Na Na S S S S S Na Na S S S S S Na Na S S S S S Na Na S S S S S Na Na S S S S S Na Na S S S S S Na Na S S S S S Na Na S S S S Na S", "substrate_atoms": 88, "positions_from_the_learned_potential_A": [[-12.49, 5.47, 7.32], [-10.41, 4.23, 6.66], [-10.4, 2.93, 8.88], [-12.48, 1.47, 8.98], [-12.48, 5.87, 11.07], [-10.4, 4.38, 11.01], [-10.41, 2.94, 13.12], [-12.49, 1.47, 13.12], [-12.49, 0.0, 15.2], [-10.41, 4.41, 15.2], [-10.41, 2.94, 17.28], [-12.49, 1.47, 17.28], [-12.49, 0.0, 19.36], [-10.41, 4.41, 19.36], [-10.41, 2.94, 21.44], [-12.49, 1.47, 21.44], [-12.55, 5.87, 23.5], [-10.43, 4.44, 23.5], [-10.44, 2.8, 25.45], [-12.56, 1.45, 25.58], [-12.6, 5.69, 27.5], [-10.31, 4.41, 27.42], [-8.33, 5.47, 7.32], [-6.24, 4.23, 6.66], [-6.24, 2.93, 8.88], [-8.32, 1.47, 8.98], [-8.32, 5.87, 11.07], [-6.24, 4.38, 11.01], [-6.24, 2.94, 13.12], [-8.32, 1.47, 13.12], [-8.32, 0.0, 15.2], [-6.24, 4.41, 15.2], [-6.24, 2.94, 17.28], [-8.32, 1.47, 17.28], [-8.32, 0.0, 19.36], [-6.24, 4.41, 19.36], [-6.24, 2.94, 21.44], [-8.32, 1.47, 21.44], [-8.27, 5.82, 23.44], [-6.19, 4.4, 23.55], [-6.21, 3.06, 25.75], [-8.25, 1.58, 25.36], [-8.21, 0.04, 27.28], [-6.3, 4.43, 27.96], [-4.16, 5.47, 7.32], [-2.08, 4.23, 6.66], [-2.08, 2.93, 8.88], [-4.16, 1.47, 8.98], [-4.16, 5.87, 11.07], [-2.08, 4.38, 11.01], [-2.08, 2.94, 13.12], [-4.16, 1.47, 13.12], [-4.16, 0.0, 15.2], [-2.08, 4.41, 15.2], [-2.08, 2.94, 17.28], [-4.16, 1.47, 17.28], [-4.16, 0.0, 19.36], [-2.08, 4.41, 19.36], [-2.08, 2.94, 21.44], [-4.16, 1.47, 21.44], [-4.15, 0.04, 23.54], [-2.09, 4.4, 23.53], [-2.05, 2.94, 25.66], [-4.17, 1.5, 25.65], [-4.1, 5.52, 27.38], [-2.09, 4.14, 27.87], [-0.0, 5.47, 7.32], [-14.57, 4.23, 6.66], [-14.56, 2.93, 8.88], [-16.65, 1.47, 8.98], [-16.65, 5.87, 11.07], [-14.57, 4.38, 11.01], [-14.57, 2.94, 13.12], [0.0, 1.47, 13.12], [0.0, 0.0, 15.2], [-14.57, 4.41, 15.2], [-14.57, 2.94, 17.28], [0.0, 1.47, 17.28], [0.0, 0.0, 19.36], [-14.57, 4.41, 19.36], [-14.57, 2.94, 21.44], [0.0, 1.47, 21.44], [-0.01, 5.87, 23.54], [-14.59, 4.36, 23.56], [-14.64, 2.98, 25.74], [-0.01, 1.42, 25.64], [-0.15, 5.75, 27.65], [-14.66, 4.28, 27.91], [-12.43, 4.27, 49.34], [-10.84, 1.92, 48.98], [-13.37, 2.7, 48.4], [-11.1, 5.15, 48.0], [-5.46, 4.44, 47.87], [-9.23, 4.19, 48.02], [-7.28, 0.55, 47.05], [-15.63, 3.5, 46.91], [-5.44, 2.84, 46.63], [-9.36, 2.59, 46.71], [-3.52, 1.98, 46.63], [-13.96, 5.78, 46.08], [-1.35, 4.46, 45.91], [-12.16, 2.3, 45.83], [-4.11, 5.25, 45.41], [-14.96, 1.44, 45.16], [-2.33, 2.83, 45.15], [-12.77, 4.86, 44.63], [-6.91, 5.45, 44.53], [-10.91, 5.79, 44.53], [-8.99, 3.48, 43.94], [-0.75, 0.55, 43.9], [-7.1, 1.2, 43.29], [-11.09, 1.54, 43.28], [-5.25, 2.16, 43.23], [-15.74, 4.14, 42.79], [-3.11, 5.53, 42.64], [-13.86, 1.8, 42.62], [-5.92, 4.73, 41.96], [-0.08, 2.56, 41.91], [-4.06, 1.27, 41.79], [-14.58, 5.11, 41.36], [-8.75, 4.45, 41.27], [-12.71, 4.21, 41.25], [-10.82, 0.57, 40.64], [-2.5, 3.51, 40.63], [-8.93, 2.8, 40.03], [-12.88, 2.58, 40.0], [-7.06, 1.92, 39.91], [-0.93, 5.75, 39.5], [-4.91, 4.46, 39.36], [-15.71, 2.29, 39.32], [-7.78, 5.23, 38.66], [-1.88, 1.48, 38.63], [-5.91, 2.89, 38.47], [-16.4, 4.86, 38.06], [-10.56, 5.49, 38.0], [-14.54, 5.82, 37.97], [-12.63, 3.51, 37.34], [-4.31, 0.57, 37.34], [-10.72, 1.2, 36.71], [-14.7, 1.54, 36.69], [-8.86, 2.16, 36.64], [-2.71, 4.14, 36.2], [-6.73, 5.53, 36.05], [-0.83, 1.8, 36.03], [-9.53, 4.73, 35.37], [-3.7, 2.56, 35.32], [-7.67, 1.27, 35.2], [-1.54, 5.11, 34.78], [-12.36, 4.45, 34.68], [-16.35, 4.16, 34.61], [-14.41, 0.66, 34.1], [-6.06, 3.55, 34.0], [-12.36, 2.89, 33.32], [-16.54, 2.55, 33.34], [-10.47, 1.98, 33.52], [-4.4, 5.79, 32.6], [-8.54, 4.6, 32.77], [-2.66, 2.3, 32.63], [-11.3, 5.49, 32.28], [-5.31, 1.57, 31.8], [-9.13, 2.72, 32.15], [-3.24, 4.87, 31.13], [-14.38, 5.26, 31.71], [-1.32, 5.74, 31.14], [-16.16, 3.38, 30.61], [-7.38, 0.16, 30.67], [-14.31, 0.92, 30.36], [-1.2, 1.27, 29.65], [-12.3, 0.92, 29.77], [-9.54, 1.39, 29.08], [-12.75, 3.58, 30.15], [-9.8, 3.47, 29.26]], "relaxed_positions_A": [[-12.49, 5.47, 7.32], [-10.41, 4.23, 6.66], [-10.4, 2.93, 8.88], [-12.48, 1.47, 8.98], [-12.48, 5.87, 11.07], [-10.4, 4.38, 11.01], [-10.41, 2.94, 13.12], [-12.49, 1.47, 13.12], [-12.49, 0.0, 15.2], [-10.41, 4.41, 15.2], [-10.41, 2.94, 17.28], [-12.49, 1.47, 17.28], [-12.49, 0.0, 19.36], [-10.41, 4.41, 19.36], [-10.41, 2.94, 21.44], [-12.49, 1.47, 21.44], [-12.55, 5.87, 23.5], [-10.43, 4.44, 23.51], [-10.43, 2.8, 25.46], [-12.55, 1.44, 25.6], [-12.62, 5.69, 27.52], [-10.3, 4.42, 27.42], [-8.33, 5.47, 7.32], [-6.24, 4.23, 6.66], [-6.24, 2.93, 8.88], [-8.32, 1.47, 8.98], [-8.32, 5.87, 11.07], [-6.24, 4.38, 11.01], [-6.24, 2.94, 13.12], [-8.32, 1.47, 13.12], [-8.32, 0.0, 15.2], [-6.24, 4.41, 15.2], [-6.24, 2.94, 17.28], [-8.32, 1.47, 17.28], [-8.32, 0.0, 19.36], [-6.24, 4.41, 19.36], [-6.24, 2.94, 21.44], [-8.32, 1.47, 21.44], [-8.27, 5.82, 23.44], [-6.19, 4.4, 23.55], [-6.2, 3.07, 25.76], [-8.24, 1.58, 25.36], [-8.19, 0.03, 27.27], [-6.29, 4.4, 28.0], [-4.16, 5.47, 7.32], [-2.08, 4.23, 6.66], [-2.08, 2.93, 8.88], [-4.16, 1.47, 8.98], [-4.16, 5.87, 11.07], [-2.08, 4.38, 11.01], [-2.08, 2.94, 13.12], [-4.16, 1.47, 13.12], [-4.16, 0.0, 15.2], [-2.08, 4.41, 15.2], [-2.08, 2.94, 17.28], [-4.16, 1.47, 17.28], [-4.16, 0.0, 19.36], [-2.08, 4.41, 19.36], [-2.08, 2.94, 21.44], [-4.16, 1.47, 21.44], [-4.15, 0.04, 23.54], [-2.09, 4.4, 23.54], [-2.05, 2.95, 25.66], [-4.17, 1.5, 25.65], [-4.1, 5.52, 27.37], [-2.11, 4.12, 27.89], [-0.0, 5.47, 7.32], [-14.57, 4.23, 6.66], [-14.56, 2.93, 8.88], [-16.65, 1.47, 8.98], [-16.65, 5.87, 11.07], [-14.57, 4.38, 11.01], [-14.57, 2.94, 13.12], [0.0, 1.47, 13.12], [0.0, 0.0, 15.2], [-14.57, 4.41, 15.2], [-14.57, 2.94, 17.28], [0.0, 1.47, 17.28], [0.0, 0.0, 19.36], [-14.57, 4.41, 19.36], [-14.57, 2.94, 21.44], [0.0, 1.47, 21.44], [-0.01, 5.87, 23.53], [-14.59, 4.36, 23.57], [-14.63, 2.98, 25.75], [-0.01, 1.43, 25.64], [-0.16, 5.73, 27.64], [-14.68, 4.27, 27.93], [-12.38, 4.25, 49.37], [-10.79, 1.91, 49.01], [-13.32, 2.69, 48.43], [-11.05, 5.14, 48.03], [-5.41, 4.43, 47.9], [-9.18, 4.18, 48.05], [-7.23, 0.53, 47.08], [-15.58, 3.48, 46.94], [-5.39, 2.82, 46.66], [-9.31, 2.58, 46.74], [-3.47, 1.96, 46.66], [-13.91, 5.77, 46.11], [-1.3, 4.45, 45.94], [-12.11, 2.29, 45.86], [-4.06, 5.24, 45.44], [-14.91, 1.43, 45.18], [-2.28, 2.82, 45.18], [-12.72, 4.85, 44.66], [-6.86, 5.44, 44.56], [-10.86, 5.78, 44.56], [-8.94, 3.47, 43.97], [-0.7, 0.54, 43.93], [-7.05, 1.19, 43.32], [-11.04, 1.53, 43.31], [-5.2, 2.15, 43.26], [-15.69, 4.13, 42.82], [-3.06, 5.52, 42.67], [-13.81, 1.79, 42.64], [-5.87, 4.72, 41.98], [-0.03, 2.55, 41.93], [-4.01, 1.26, 41.81], [-14.53, 5.1, 41.39], [-8.7, 4.44, 41.3], [-12.66, 4.2, 41.28], [-10.77, 0.56, 40.67], [-2.45, 3.5, 40.66], [-8.88, 2.79, 40.06], [-12.83, 2.57, 40.02], [-7.01, 1.91, 39.94], [-0.88, 5.74, 39.52], [-4.86, 4.44, 39.38], [-15.66, 2.28, 39.34], [-7.73, 5.22, 38.69], [-1.83, 1.47, 38.66], [-5.86, 2.88, 38.5], [-16.35, 4.85, 38.08], [-10.51, 5.48, 38.03], [-14.49, 5.8, 38.0], [-12.58, 3.5, 37.37], [-4.26, 0.56, 37.37], [-10.67, 1.19, 36.73], [-14.65, 1.53, 36.72], [-8.81, 2.15, 36.67], [-2.66, 4.13, 36.23], [-6.68, 5.52, 36.08], [-0.78, 1.79, 36.05], [-9.48, 4.72, 35.4], [-3.65, 2.55, 35.35], [-7.62, 1.26, 35.22], [-1.49, 5.1, 34.8], [-12.31, 4.44, 34.71], [-16.32, 4.13, 34.66], [-14.41, 0.65, 34.1], [-6.02, 3.56, 33.99], [-12.32, 2.91, 33.31], [-16.53, 2.52, 33.36], [-10.45, 1.98, 33.53], [-4.39, 5.79, 32.63], [-8.52, 4.59, 32.79], [-2.65, 2.32, 32.61], [-11.3, 5.5, 32.23], [-5.32, 1.57, 31.85], [-9.13, 2.71, 32.16], [-3.25, 4.89, 31.13], [-14.4, 5.23, 31.73], [-1.33, 5.75, 31.17], [-16.18, 3.39, 30.6], [-7.37, 0.16, 30.65], [-14.35, 0.9, 30.38], [-1.2, 1.28, 29.66], [-12.34, 0.92, 29.8], [-9.57, 1.39, 29.07], [-12.79, 3.58, 30.11], [-9.78, 3.46, 29.27]], "largest_force_eV_per_A": 0.037}, "notes_on_the_results": {"warnings": ["Na₂S₅'s bare levels, and so the dipole, are those of its partly filled plane, and may be far from a real surface's. So may the line-up, where the crystals hardly bond.", "The joined cell has rearranged, moving an atom of S in Na₂S₅ by 4.2 Å, and another search could end elsewhere.", "The crystals have begun to react or mix, and the values include that. These atoms have lost at least half of their shortest bonds to their own crystal, and are bonded to the other: 1 S of Na₂S₅ (from S to In) and 1 S of Na₂S₅ (from S to P)."]}, "run_times": ["structure search with the learned potential PET-MAD and D3 (172 atoms): 378 s on 16 vCPUs (AMD EPYC).", "r²SCAN+rVV10 potentials and edges of a bulk crystal in our DFT code, 2 runs (2 to 28 atoms): 12 to 13 s each on 16 vCPUs (AMD EPYC, Intel Xeon).", "HSE06 band edges of a bulk crystal in our DFT code (2 atoms): 19 s on 16 vCPUs (Intel Xeon).", "HSE06 band edges of a bulk crystal in our DFT code (28 atoms): 9 s on 60 vCPUs (AMD EPYC).", "r²SCAN+rVV10 relaxation of a slab in our DFT code, 3 runs (84 to 172 atoms): 83 to 273 s each on 16 vCPUs (AMD EPYC).", "r²SCAN+rVV10 single point of a slab in our DFT code, 3 runs (84 to 172 atoms): 53 to 209 s each on 16 vCPUs (AMD EPYC)."]}